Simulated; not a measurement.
{"material": "amorphous Si₈₉C₆N₅ at 1.387 g/cm³", "nominal_atomic_percent": {"C": 6.0, "N": 5.0, "Si": 89.0}, "how_its_cells_were_made": "Learned potentials, and not DFT, cooled six melts of 100 to 160 atoms. What became of them is those potentials' outcome in so small a cell, and needn't hold for a real film.", "remarks": ["Some of these results are doubtful; see the notes after them."], "no_result": "Its thermal conductivity was to be calculated by the theory of Allen and Feldman, in r²SCAN+rVV10 by the DFT code. Our mean needs 3 amorphous cells with a value, and it had 0.", "notes_on_the_results": {"remarks": ["At this density 6 of the 6 melts ended with a large hole, or with no network that runs through the cell in all three directions, and are left out."]}}